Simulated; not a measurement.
{"formula": "KSr2IO6", "space_group": "P2_1/c", "property": "orbital make-up of the electronic states", "method": {"name": "r²SCAN, with Löwdin's projections of the states", "program": "our DFT code", "known_error": "In our tests on 61 crystals, our DFT code and VASP agreed within 0.05 eV on a centre and 1 point on a share nine times in ten, but another choice of orbitals often changes a share by 10 to 60% of itself, and typically moves a centre by 0.1 eV, or by 0.3 for an early metal's d and 0.7 for a metal's p."}, "notes": ["Our DFT code projects the states on free atoms' orbitals, made orthogonal by Löwdin's method, and our own script averages over energy, so counts and shares are approximate.", "A shell's centre is the mean energy of the middle 80% of its filled states, over all its element's atoms, and its marks are the means around their 10% and 90% points. Its count includes its share of the bonds, so a formally empty shell has one too.", "What a shell has below the lowest energy that is counted, as in the 2s bands of N, O and F, is left out, so its count can be short.", "Energies are from the valence-band top, and states are counted down to −12 eV, or −17 for K 3p. A shell may have gaps between its marks, so its centre is a mean and needn't be a level. Weight in a distant band can pull a mark far out, and the centre too.", "The shares of the highest filled and the lowest empty state are means over any states that are degenerate with them. Those within 0.3 eV can differ, since a flatter band nearby can outweigh that state.", "The empty d shell of Sr is projected on for the shares, and not for the counts.", "The d shell of Sr is wide enough to take in part of the neighbours' states, so its weight in the filled states can be too high.", "These states are calculated without spin–orbit coupling, which would split I 5p.", "The remaining notes are on the crystal's structure and ground state.", "The gap in r²SCAN is typically 20 to 30% too narrow, by our tests."], "caution": "Some of these results are doubtful; see the notes after them.", "values": {"filled_shells": {"K 3p": {"electrons_per_atom": 5.9, "centre_eV": -11.58, "lower_mark_eV": -11.7, "upper_mark_eV": -11.2}, "I 5p": {"electrons_per_atom": 1.4, "centre_eV": -5.55, "lower_mark_eV": -5.7, "upper_mark_eV": -5.4}, "O 2p": {"electrons_per_atom": 5.1, "centre_eV": -1.87, "lower_mark_eV": -5.0, "upper_mark_eV": -0.3}}, "shares_within_0.3_eV_of_the_valence_band_top_percent": {"O 2p": 97, "Sr 4d": 2, "the rest": 2}, "shares_within_0.3_eV_of_the_conduction_band_bottom_percent": {"O 2p": 43, "Sr 4d": 2, "the rest": 55}, "shares_of_the_highest_filled_state_percent": {"O 2p": 98, "Sr 4d": 1, "the rest": 1}, "shares_of_the_lowest_empty_state_percent": {"O 2p": 38, "Sr 4d": 1, "the rest": 61}}, "structure": {"cell": {"a": 5.86, "b": 6.222, "c": 10.137, "beta": 124.03}, "sites": [["K", "2a", 0, 0, 0], ["Sr", "4e", 0.2243, 0.0523, 0.7418], ["I", "2d", 0.5, 0, 0.5], ["O", "4e", 0.1979, 0.1632, 0.4615], ["O", "4e", 0.2688, 0.7454, 0.9171], ["O", "4e", 0.4103, 0.0709, 0.2954]], "relaxed_in": "r²SCAN", "starting_structure": "a guess, made by putting other elements into another crystal's structure, and relaxing or resizing it with learned potentials"}, "ground_state": {"method": "r²SCAN", "program": "our DFT code", "energy_above_hull_meV_per_atom": 0, "magnetic_order": "none"}, "notes_on_the_results": {"notes": ["The highest energy at which K 3p holds most of the states is −11.47 eV, and the next band begins 1.10 eV above that.", "The rest of the states lies in shells that aren't named, such as most elements' outer s, or in no orbital, as between the atoms. At the conduction-band bottom it is so large that the named shells are a poor description. Most metals' empty p shells aren't projected on, so their neighbours' counts and shares take in part of that weight.", "The remaining notes are on the crystal's structure and ground state.", "Learned potentials relaxed some other structures of this formula and put them higher, and DFT didn't calculate them, so one may still be lower."]}, "run_times": {"this_property": ["Our DFT code, r²SCAN single point with density of states, 2 runs (20 atoms, 60 k-points, 630-point k-mesh for the density of states): 28 to 85 s each on 16 vCPUs.", "Of these, the runs added for the analysis of the shells (methods run: r²SCAN) used 7.5 vCPU-minutes.", "Of these, the runs added for the analysis of the band edges (methods run: r²SCAN) used 23 vCPU-minutes.", "A calculation may also rest on runs that weren't added for it."]}}